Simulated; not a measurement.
{"material": "amorphous Si₅₇Al₃₈Ti₅ oxide", "family": "silicate, aluminate and oxynitride glasses", "design": {"Al": 38, "Mg": 0, "Sr": 0, "La": 0, "Y": 0, "Sc": 0, "Ta": 0, "Ti": 5, "nitrogen": 0}, "nominal_atomic_percent": {"Si": 20.29, "Al": 13.52, "Ti": 1.78, "O": 64.41}, "method": "One small cell of this glass, which a learned potential quenched from the melt. r²SCAN in the DFT code relaxed the atoms without spin, in a cell whose volume the potential had set, and HSE06 was run on the result. A gap lies between a cell's highest filled and lowest empty levels at Γ, so tail and defect states count. The formation energy is from the elements' crystals and O₂ and N₂ molecules, with no correction. The quench is many orders of magnitude faster than any real melt's, and the glass has no hydrogen or pores, so a deposited film may be denser or lighter. This composition may crystallise or unmix when it is really melted.", "check_against_measurements": "None of these values has been checked against measurements.", "atoms_in_the_cell": {"Al": 12, "O": 52, "Si": 16, "Ti": 1}, "shows_crystalline_order": false, "formation_energy_ev_per_atom": -2.959, "r2scan_gap_ev": 2.802, "hse06_gap_ev": 4.191, "relaxation": {"converged": true, "steps": 6, "energy_change_ev": -0.092, "largest_force_left_ev_per_angstrom": 0.034}, "structure_from_the_learned_potential": {"cubic_cell_side_angstrom": 10.437, "positions_angstrom": {"Al": [[3.873, 4.078, 1.184], [5.094, 2.496, 9.396], [9.841, 2.535, 1.783], [0.556, 5.987, 8.321], [6.391, 5.468, 10.038], [1.125, 5.014, 0.862], [8.162, 3.037, 10.141], [5.296, 5.812, 7.173], [3.583, 7.182, 4.824], [7.011, 9.793, 7.85], [1.779, 2.291, 10.053], [9.389, 9.184, 5.943]], "O": [[5.572, 1.163, 10.387], [8.817, 1.578, 0.579], [3.489, 8.58, 3.86], [6.898, 6.783, 4.249], [6.413, 0.436, 6.63], [7.26, 9.995, 1.19], [8.094, 10.248, 9.154], [10.17, 5.954, 1.033], [4.526, 5.877, 3.881], [3.031, 0.713, 3.31], [9.096, 0.256, 5.177], [1.52, 7.187, 7.607], [6.729, 6.205, 8.285], [6.616, 4.178, 3.453], [9.364, 7.987, 4.687], [6.489, 3.669, 9.886], [5.557, 8.982, 8.275], [5.646, 2.31, 4.939], [8.939, 5.727, 3.272], [1.188, 0.914, 5.1], [4.141, 5.042, 8.199], [9.912, 9.694, 0.777], [1.276, 8.917, 9.554], [2.045, 9.143, 1.721], [3.82, 7.419, 9.155], [3.489, 2.995, 10.259], [4.593, 5.444, 0.213], [9.017, 3.186, 8.675], [0.514, 4.537, 7.482], [4.392, 3.399, 2.691], [0.237, 9.391, 7.077], [5.042, 2.368, 7.69], [2.26, 6.007, 4.767], [1.621, 0.794, 0.382], [8.468, 6.031, 6.112], [7.449, 6.029, 0.841], [8.679, 3.858, 1.306], [9.353, 6.567, 8.59], [4.677, 9.876, 1.825], [1.068, 2.257, 8.495], [2.622, 3.042, 4.611], [4.399, 7.306, 6.515], [9.958, 2.16, 3.454], [6.247, 1.594, 2.453], [8.016, 8.421, 7.089], [3.764, 0.96, 5.86], [5.838, 4.93, 5.853], [9.923, 2.519, 6.22], [0.773, 3.258, 0.812], [2.926, 9.317, 7.555], [1.919, 5.561, 9.776], [2.492, 4.914, 1.975]], "Si": [[1.411, 8.756, 7.934], [3.288, 9.661, 2.679], [10.34, 3.079, 7.702], [8.53, 10.383, 0.249], [5.753, 2.772, 3.416], [8.516, 6.652, 4.56], [10.096, 1.486, 4.964], [4.174, 8.369, 7.858], [1.107, 9.73, 0.499], [6.037, 5.417, 4.35], [3.507, 5.877, 9.402], [2.671, 1.391, 4.751], [8.187, 6.805, 7.532], [5.876, 0.422, 1.342], [8.752, 5.505, 1.655], [5.251, 1.506, 6.331]], "Ti": [[2.916, 4.649, 3.846]]}}, "structure_relaxed_by_dft": {"cubic_cell_side_angstrom": 10.437, "positions_angstrom": {"Al": [[3.863, 4.063, 1.17], [5.083, 2.483, 9.388], [9.839, 2.523, 1.803], [0.542, 5.992, 8.276], [6.388, 5.466, 10.03], [1.119, 5.01, 0.858], [8.158, 3.03, 10.156], [5.288, 5.804, 7.168], [3.586, 7.182, 4.831], [7.017, 9.799, 7.841], [1.746, 2.272, 10.041], [9.399, 9.191, 5.913]], "O": [[5.575, 1.153, 10.382], [8.838, 1.57, 0.576], [3.492, 8.577, 3.868], [6.913, 6.784, 4.213], [6.427, 0.441, 6.613], [7.262, 9.985, 1.186], [8.098, 10.27, 9.148], [10.163, 5.956, 1.012], [4.537, 5.867, 3.923], [2.995, 0.697, 3.338], [9.092, 0.269, 5.169], [1.547, 7.183, 7.607], [6.72, 6.21, 8.281], [6.636, 4.179, 3.458], [9.379, 7.992, 4.653], [6.469, 3.668, 9.905], [5.548, 9.016, 8.286], [5.622, 2.327, 4.932], [8.957, 5.733, 3.257], [1.183, 0.95, 5.168], [4.121, 5.045, 8.185], [9.909, 9.673, 0.776], [1.279, 8.915, 9.556], [2.049, 9.126, 1.724], [3.826, 7.433, 9.161], [3.481, 2.975, 10.252], [4.582, 5.45, 0.208], [9.005, 3.227, 8.7], [0.522, 4.524, 7.483], [4.419, 3.409, 2.673], [0.222, 9.369, 7.082], [5.054, 2.358, 7.685], [2.278, 5.967, 4.766], [1.602, 0.792, 0.413], [8.478, 6.046, 6.094], [7.455, 6.026, 0.829], [8.675, 3.85, 1.321], [9.353, 6.58, 8.568], [4.667, 9.9, 1.835], [1.015, 2.216, 8.496], [2.64, 3.043, 4.619], [4.406, 7.308, 6.526], [9.975, 2.174, 3.475], [6.269, 1.594, 2.447], [8.007, 8.425, 7.072], [3.774, 0.948, 5.872], [5.891, 4.94, 5.864], [9.87, 2.535, 6.239], [0.759, 3.263, 0.801], [2.915, 9.327, 7.551], [1.927, 5.56, 9.782], [2.483, 4.889, 1.976]], "Si": [[1.407, 8.76, 7.936], [3.282, 9.662, 2.688], [10.314, 3.076, 7.713], [8.538, 10.374, 0.248], [5.772, 2.776, 3.41], [8.525, 6.67, 4.541], [10.089, 1.508, 4.991], [4.174, 8.387, 7.866], [1.105, 9.721, 0.509], [6.067, 5.417, 4.353], [3.497, 5.891, 9.391], [2.667, 1.386, 4.779], [8.189, 6.813, 7.512], [5.886, 0.415, 1.344], [8.752, 5.496, 1.647], [5.259, 1.501, 6.323]], "Ti": [[2.945, 4.632, 3.846]]}}, "run_times": ["a learned potential's quench at 7 K/ps in LAMMPS, 4 melts to a run, 4 runs (399 atoms): 3,642 to 3,796 s each on 4 vCPUs (AMD EPYC).", "a learned potential's quench of 6 small cells in LAMMPS (79 atoms): 213 s on 4 vCPUs (AMD EPYC).", "r²SCAN relaxation, 6 runs (76 to 81 atoms): 23 to 61 s each on 16 vCPUs (AMD EPYC, Intel Xeon).", "r²SCAN single point, 6 runs (76 to 81 atoms): 5 to 10 s each on 16 vCPUs (AMD EPYC, Intel Xeon).", "HSE06 single point, 6 runs (76 to 81 atoms): 12 to 22 s each on 16 vCPUs (AMD EPYC, Intel Xeon)."]}